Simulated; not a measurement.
{"formula": "SrNb5O8", "space_group": "P4/m", "property": "phonon spectrum", "method": {"name": "harmonic phonons by finite displacements in r²SCAN", "program": "The DFT code for the forces and phonopy 4.13 for the interpolation, with our own scripts for the force constants and sums", "known_error": "In our tests on crystals that r²SCAN makes metals without moments, the entropy at 298 K was typically 2% from the measured one and at worst 13% too low (13 crystals), the highest optical frequency at Γ, without any longitudinal shift, typically 4% and at worst 14% (14), and the zone's boundary wasn't tested."}, "notes": ["The force constants are from frozen waves at 7 distinct wavevectors, on a superlattice that is at least 15 Å across.", "The electrons are smeared by 0.15 eV, which weakens any anomaly that comes from the Fermi surface.", "The sums over the modes are given whether or not the crystal survives to each temperature, and leave out anharmonicity, thermal expansion and the electrons' part.", "The k-points can move a metal's low modes far: in our tests a denser mesh raised one by half in one metal, and made a large imaginary one real in another.", "An instability that the Fermi surface causes between the calculated wavevectors could be missed, as could a weak one to a uniform strain.", "The Debye temperature is that of a Debye spectrum with the same mean frequency, and can lie far from the usual one, which rests on the sound waves.", "The dispersion's lines are in the reciprocal axes of the conventional cell, and run from Γ up to the wave that doubles the primitive cell. A point with * is interpolated, which is least sure for the lowest branches, and can make a real mode imaginary."], "caution": "Some of these results are doubtful; see the notes after them.", "structure": {"cell": {"a": 6.564, "c": 4.105}, "sites": [["Sr", "1a", 0, 0, 0], ["Nb", "1c", 0.5, 0.5, 0], ["Nb", "4k", 0.2099, 0.3993, 0.5], ["O", "4j", 0.2015, 0.3828, 0], ["O", "4k", 0.0978, 0.7041, 0.5]], "relaxed_in": "r²SCAN", "starting_structure": "a guess, made by putting other elements into another crystal's structure, and relaxing or resizing it with learned potentials"}, "values": {"has_imaginary_modes": false, "highest_frequency_cm-1": 675, "optical_frequencies_at_gamma_cm-1": [71, 77, 77, 153, 157, 157, 176, 185, 195, 195, 247, 249, 257, 257, 257, 277, 277, 285, 286, 293, 306, 306, 350, 375, 408, 408, 475, 489, 489, 496, 496, 505, 512, 521, 552, 572, 584, 584, 600], "frequencies_at_zone_boundary_cm-1": {"Z": [59, 59, 95, 129, 129, 145, 145, 183, 199, 224, 225, 226, 226, 233, 257, 261, 266, 266, 286, 286, 289, 303, 342, 342, 353, 366, 382, 411, 411, 454, 487, 487, 495, 530, 541, 553, 553, 585, 646, 646, 649, 650], "R": [61, 63, 94, 130, 144, 150, 154, 194, 203, 213, 222, 230, 231, 235, 236, 242, 278, 280, 282, 286, 292, 293, 333, 351, 353, 354, 382, 397, 429, 467, 487, 488, 521, 522, 542, 547, 562, 574, 637, 646, 656, 662], "A": [61, 61, 95, 135, 135, 138, 165, 214, 214, 214, 221, 238, 239, 239, 240, 241, 241, 276, 284, 293, 293, 305, 316, 338, 357, 357, 379, 412, 412, 479, 499, 508, 509, 509, 545, 545, 551, 574, 639, 648, 648, 675], "X": [62, 65, 66, 67, 75, 118, 138, 145, 165, 178, 179, 182, 199, 213, 235, 236, 268, 269, 271, 272, 278, 282, 304, 305, 326, 337, 366, 412, 428, 461, 486, 493, 506, 506, 511, 517, 530, 542, 577, 580, 593, 603], "M": [65, 65, 66, 92, 104, 133, 133, 142, 151, 151, 178, 194, 210, 216, 216, 235, 235, 256, 278, 283, 283, 284, 296, 326, 327, 327, 350, 419, 419, 472, 499, 499, 503, 503, 507, 515, 525, 552, 568, 580, 580, 614]}, "dispersion_cm-1": {"(ζ, 0, 0)": {"ζ = 0": [0, 0, 0, 71, 77, 77, 153, 157, 157, 176, 185, 195, 195, 247, 249, 257, 257, 257, 277, 277, 285, 287, 293, 306, 306, 350, 375, 408, 408, 475, 489, 489, 496, 496, 505, 512, 521, 552, 572, 584, 584, 600], "ζ = 1/4*": [33, 39, 68, 71, 75, 94, 139, 152, 160, 170, 183, 195, 199, 235, 240, 243, 263, 266, 273, 277, 279, 284, 298, 306, 316, 346, 370, 410, 418, 467, 488, 494, 500, 503, 510, 512, 519, 550, 574, 584, 589, 601], "ζ = 1/2": [62, 65, 66, 67, 75, 118, 138, 145, 165, 178, 179, 182, 199, 213, 235, 236, 268, 269, 271, 272, 278, 282, 304, 305, 326, 337, 366, 412, 428, 461, 486, 493, 506, 506, 511, 517, 530, 542, 577, 580, 593, 603]}, "(ζ, ζ, 0)": {"ζ = 0": [0, 0, 0, 71, 77, 77, 153, 157, 157, 176, 185, 195, 195, 247, 249, 257, 257, 257, 277, 277, 285, 287, 293, 306, 306, 350, 375, 408, 408, 475, 489, 489, 496, 496, 505, 512, 521, 552, 572, 584, 584, 600], "ζ = 1/4*": [54, 58, 69, 72, 81, 108, 130, 154, 157, 170, 181, 185, 206, 229, 232, 244, 246, 268, 275, 277, 280, 287, 297, 311, 319, 342, 363, 413, 419, 466, 492, 497, 499, 502, 513, 516, 518, 550, 575, 580, 586, 607], "ζ = 1/2": [65, 65, 66, 92, 104, 133, 133, 142, 151, 151, 178, 194, 210, 216, 216, 235, 235, 256, 278, 283, 283, 284, 296, 326, 327, 327, 350, 419, 419, 472, 499, 499, 503, 503, 507, 515, 525, 552, 568, 580, 580, 614]}, "(0, 0, ζ)": {"ζ = 0": [0, 0, 0, 71, 77, 77, 153, 157, 157, 176, 185, 195, 195, 247, 249, 257, 257, 257, 277, 277, 285, 287, 293, 306, 306, 350, 375, 408, 408, 475, 489, 489, 496, 496, 505, 512, 521, 552, 572, 584, 584, 600], "ζ = 1/4*": [60, 60, 82, 82, 82, 162, 162, 167, 175, 190, 230, 238, 238, 245, 245, 247, 253, 258, 271, 273, 273, 286, 328, 328, 330, 363, 375, 407, 407, 465, 487, 487, 496, 538, 545, 547, 547, 585, 606, 606, 609, 616], "ζ = 1/2": [59, 59, 95, 129, 129, 145, 145, 183, 199, 224, 225, 226, 226, 233, 257, 261, 266, 266, 286, 286, 289, 303, 342, 342, 353, 366, 382, 411, 411, 454, 487, 487, 495, 530, 541, 553, 553, 585, 646, 646, 649, 650]}}, "density_of_states": {"bin_width_cm-1": 40, "percent_of_modes": [0, 7, 4, 6, 6, 12, 12, 8, 7, 2, 5, 2, 9, 9, 5, 4, 2]}, "mean_frequency_cm-1": 332, "mean_frequency_by_element_cm-1": {"Sr": 78, "Nb": 230, "O": 427}, "debye_temperature_of_the_mean_frequency_K": 636, "widest_gap_cm-1": 25, "branch_groups": [{"branches": 27, "range_cm-1": [0, 382], "kinetic_energy_percent": {"Nb": 51, "O": 37, "Sr": 11}}, {"branches": 2, "range_cm-1": [397, 429], "kinetic_energy_percent": {"O": 84, "Nb": 16}}, {"branches": 1, "range_cm-1": [454, 479], "kinetic_energy_percent": {"O": 89, "Nb": 11}}, {"branches": 12, "range_cm-1": [485, 675], "kinetic_energy_percent": {"O": 94}}], "zero_point_energy_meV_per_atom": 61.7, "vibrational_free_energy_meV_per_atom": {"50 K": 61, "100 K": 60, "200 K": 50, "298 K": 33, "600 K": -56, "1000 K": -231}, "vibrational_entropy_J_per_K_mol_atoms": {"50 K": 1.4, "100 K": 4.9, "200 K": 13.2, "298 K": 20.3, "600 K": 35.6, "1000 K": 47.8}, "isochoric_heat_capacity_J_per_K_mol_atoms": {"50 K": 2.8, "100 K": 8.0, "200 K": 15.9, "298 K": 19.7, "600 K": 23.4, "1000 K": 24.4}, "isochoric_specific_heat_at_298_K_J_per_g_K": 0.406, "mean_on_site_force_constant_N_per_m": {"Sr": 41, "Nb": 342, "O": 191}, "rms_displacement_along_one_axis_at_298_K_Å": {"Sr": 0.131, "Nb": 0.055, "O": 0.074}, "rms_displacement_along_one_axis_at_0_K_Å": {"Sr": 0.052, "Nb": 0.031, "O": 0.054}, "rms_displacement_by_axis_at_298_K_Å": {"Sr": {"c": 0.114, "perpendicular to c": 0.139}, "Nb": {"c": 0.051, "perpendicular to c": 0.057}, "O": {"c": 0.076, "perpendicular to c": 0.073}}}, "ground_state": {"method": "r²SCAN", "program": "dft", "energy_above_hull_meV_per_atom": 3, "magnetic_order": "none"}, "notes_on_the_results": {"notes": ["The zone's boundary is listed only where a wave doubles the cell. The softest mode there has 95% of its kinetic energy on Sr, and moves the atoms mostly perpendicular to c. Sr moves furthest.", "It's calculated as a metal, without LO–TO splitting, so if the real crystal has a gap, the top of each band of modes may be too low."]}, "run_times": {"this_property": ["r²SCAN single point, 84 runs: from 9 s (14 atoms, 512 k-points) to 6.1 min (56 atoms, 128 k-points) on 16 vCPUs, summing to 2.9 h.", "phonopy, phonon spectrum and thermal properties from given force constants (14 atoms): 3 s on 4 vCPUs (Intel Xeon).", "phonopy, phonon density of states from given force constants (14 atoms): 2 s on 4 vCPUs (Intel Xeon).", "phonopy, phonon dispersion from given force constants (14 atoms): 2 s on 4 vCPUs (Intel Xeon).", "Together these used 46 vCPU-hours."]}}